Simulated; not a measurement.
{"subject": "Diffusion of the Si interstitial along the coincidence interface of Si-terminated CoSi2(111) with Si-terminated 3C-SiC(111)", "series": ["Interstitials diffusing along the coincidence interface of Si-terminated CoSi2(111) with Si-terminated 3C-SiC(111), in which the moving element changes", "Diffusion of the Si interstitial along interfaces of CoSi2 (fluorite), in which the liner or cap changes"], "method": "Plane-wave PAW r²SCAN, at a cutoff of 510 eV, with no spin–orbit coupling, zero-point energy, tunnelling or entropy. The periodic cell has 212 sites and one defect, 11.3 Å from its images. Its size is fixed, as are the atoms at its second interface, 12.5 Å away through the CoSi2 and 10.1 Å on the other side. The perfect crystal's cell has 96 sites, and meshes that are about as dense. The perfect crystal's lowest form was also relaxed in r²SCAN in a cell of 324 sites. That changes its lowest energy by -0.23 eV in r²SCAN, and the segregation energies count from there. PBEsol and RPBE take r²SCAN's change. The perfect crystal's barriers are still the smaller cell's. A learned potential proposed the defect's forms and the hops between them, some of several atoms at once, from 4.5 Å into the CoSi2, where heights are negative, to 1.0 Å beyond the interface. Any Si site of the SiC in that zone counted as the wire's do. An optimiser of ours then relaxed on r²SCAN's forces the forms that might be lowest, and the forms and saddles of the lowest routes, aiming at 0.03 eV/Å, on 4 k-points and with a Gaussian smearing of 0.25 eV. Those runs had no spin. Hops in which atoms pass from site to site in a ring round the cell, or that take an antisite about half its width from the rest of the defect, were left out. Each relaxed hop was traced from end to end, in steps that move no atom by more than about 1 Å, so a short one may have no points but its ends and its top. No frequencies were calculated. Each energy is a single point on 25 k-points, with a search for lower electronic states, extrapolated from a smearing of 0.15 eV. There the program solves a few k-points and interpolates to the rest, and the search's trials take a coarser mesh. The other methods are such single points on r²SCAN's deciding structures, on 25 k-points, scaled to their own volume of CoSi2: PBEsol (390 eV, lengths × 0.9993) and RPBE (390 eV, lengths × 1.0144). Lengths, charges and moments are r²SCAN's. A route is a chain of hops that carries the defect on without end, at least partly along the named direction, and its migration barrier is its highest point over that defect's lowest form. Forms with Si on the other element's site, beside an extra atom of that, were sought too, and a barrier counts from one if it's lowest. Hops to them weren't sought systematically, though any that turned up count, and that atom wasn't followed away. The clean interface has the crystal's composition, and a strongly bound defect may mean that a real one doesn't. Each migration barrier counts from the lowest state in its own cell, so where the interface binds the mover it can have a higher one than the crystal and still carry more.", "known_errors": "In random cases without a gap, a second search, twice as hard and on another potential, changed the easiest direction's value by 0.03 eV on average (2% of the mean value), and by over 0.1 eV in 4 of 32, and the other direction's by 0.02 eV on average (1% of the mean value), and by over 0.1 eV in 3 of 32. In tests, mostly of metals' grain boundaries, a new search in a cell of about twice the area changed the easiest direction's value by 0.15 eV on average (8% of the mean value), and by over 0.1 eV in 7 of 12, and the other direction's by 0.13 eV on average (6% of the mean value), and by over 0.1 eV in 3 of 11. One ordered boundary or interface at 0 K isn't a real one, which is more disordered and has many routes. ", "lab_check": "This sort missed its lab check, of activation energies along wires' interfaces. Differences between liners or caps were off by 0.39 eV, or 128% of their measured size. Real liners and caps are often amorphous, and ours are crystals.", "clean_interface": {"method": "r²SCAN", "surface_cells_of_wire_and_partner": [9, 13], "angle_between_their_shortest_lattice_vectors_deg": 13.9, "wire_strain_percent": 0, "partner_principal_strains_percent": [1.5, 1.5], "wire_thickness_A": 12.5, "partner_thickness_A": 10.2, "wire_atoms_in_a_full_layer": 27, "wire_atoms_added_at_the_interface": 0, "wires_outer_layers": [{"atoms": 27, "spacing_from_the_partners_first_layer_A": 2.81}], "pairs_across_the_interface": {"Co-C": {"shortest_A": 3.48}, "Co-Si": {"shortest_A": 2.53, "within_2.84_A": {"pairs_per_nm2": 5.4, "mean_A": 2.58}}, "Si-C": {"shortest_A": 2.94}, "Si-Si": {"shortest_A": 2.36, "within_2.66_A": {"pairs_per_nm2": 8.2, "mean_A": 2.46}}}, "a_layer_of_the_wire": "It has 3 planes, over which its values are means. The outermost plane is 2.18 Å from the partner's first layer.", "work_of_separation_J_m2": 2.98, "work_of_parting_one_layer_within_the_wire_J_m2": 3.09, "found_by": "learned potentials' searches over translations and the number of the wire's formula units, with the lowest forms relaxed in r²SCAN. The orientation and termination were chosen, and the interface was kept sharp."}, "doubts": ["Some of these results are doubtful; see the notes after them."], "in_the_perfect_crystal": [{"defect": "the Si interstitial", "searched": {"PET-MAD": {"starts": 61, "forms": 1, "paths": 4}, "r²SCAN": {"forms": 4, "paths": 1}}, "forms": [{"form": "A", "antisites": ["Si on Co"], "atoms_between_sites": ["Co"], "Si_atom_farthest_off_a_site": {"neighbours_A": {"Si": [2.44, 2.45, 2.45, 2.45, 2.45, 2.46, 2.46, 2.46]}, "next_atom_beyond_those_A": 3.72, "Voronoi_volume_A3": 12.7, "from_the_nearest_Si_site_A": 2.3, "Bader_charge_e": -0.79}, "host_atoms_well_off_their_sites": 2, "over_the_lowest_form_eV": {"r²SCAN": 0.0}}, {"form": "B", "antisites": ["Si on Co"], "atoms_between_sites": ["Co"], "Si_atom_farthest_off_a_site": {"neighbours_A": {"Co": [2.23], "Si": [2.41, 2.41, 2.41, 2.42, 2.58, 2.58, 2.59, 2.59]}, "next_atom_beyond_those_A": 3.72, "Voronoi_volume_A3": 12.5, "from_the_nearest_Si_site_A": 2.28, "Bader_charge_e": -0.43}, "host_atoms_well_off_their_sites": 2, "over_the_lowest_form_eV": {"r²SCAN": 0.09}}, {"form": "C", "atoms_between_sites": ["Si"], "Si_atom_farthest_off_a_site": {"neighbours_A": {"Si": [2.47, 2.47, 2.47, 2.47, 2.47, 2.48, 2.48, 2.48], "Co": [2.54, 2.54, 2.54, 2.54, 2.54, 2.55]}, "next_atom_beyond_those_A": 4.4, "Voronoi_volume_A3": 10.5, "from_the_nearest_Si_site_A": 2.3, "Bader_charge_e": 0.46}, "host_atoms_well_off_their_sites": 1, "over_the_lowest_form_eV": {"r²SCAN": 0.97}}], "main_hops": [{"hop": 1, "between_forms": ["C", "C"], "atoms_that_move_A": [["Si", 2.25], ["Si", 2.25]], "Si_at_the_top": {"neighbours_A": {"Co": [2.12, 2.23, 2.23], "Si": [2.2, 2.3, 2.3]}, "next_atom_beyond_those_A": 2.6, "Voronoi_volume_A3": 11.8}, "top_over_its_two_ends_eV": {"r²SCAN": [2.06, 2.06]}, "top_over_the_lowest_form_eV": {"r²SCAN": 3.03}}], "lowest_route_in_any_direction": {"hops_in_a_repeat": 1, "repeat_A": 3.76, "highest_hop": 1, "migration_barrier_eV": {"r²SCAN": 3.03, "PBEsol": 2.78, "RPBE": 2.61}}}], "structures": {"of": "the Si interstitial, at the interface, relaxed in r²SCAN", "cell_A": [[11.2757, 0.0, 0.0], [-5.6379, 9.765, 0.0], [0.0, 0.0, 22.6216]], "interface_at_z_A": 11.31, "symbols": "Co Co Co Co Co Co Co Co Co C C C C C C C C C C C C C Si Si Si Si Si Si Si Si Si Si Si Si Si Si Si Si Si Si Si Si Si Si Si Si Si Si Si Si Si Si Si Co Co Co Co Co Co Co Co Co Co Co Co Co Co Co Co Co Co Co Co Co Co Co Co Co Co Co C C C C C C C C C C C C C C C C C C C C C C C C C C C C C C C C C C C C C C C Si Si Si Si Si Si Si Si Si Si Si Si Si Si Si Si Si Si Si Si Si Si Si Si Si Si Si Si Si Si Si Si Si Si Si Si Si Si Si Si Si Si Si Si Si Si Si Si Si Si Si Si Si Si Si Si Si Si Si Si Si Si Si Si Si Si Si Si Si Si Si Si Si Si Si Si Si Si Si Si Si Si Si Si Si Si Si Si Si Si Si Si Si Si", "lowest_form_A": [[3.52, 9.18, 0.22], [7.62, 2.18, 0.18], [5.58, 5.51, 0.18], [-4.07, 8.22, 0.22], [0.56, 2.13, 0.22], [-1.73, 5.23, 0.85], [-0.24, 8.65, 0.85], [3.72, 2.08, 0.18], [1.98, 5.65, 0.85], [-0.99, 3.49, 20.52], [1.18, 1.27, 20.56], [2.13, 4.2, 20.49], [-2.11, 8.88, 20.52], [4.35, 2.07, 20.63], [5.26, 4.96, 20.63], [0.0, 6.51, 20.6], [0.94, 9.51, 20.49], [7.31, 2.73, 20.63], [-3.06, 5.83, 20.49], [3.12, 7.15, 20.52], [9.59, 0.39, 20.56], [6.15, 8.11, 20.56], [0.0, 0.0, 22.28], [-1.45, 3.33, 22.35], [-3.43, 6.1, 22.3], [-2.02, 9.36, 22.35], [2.08, 3.74, 22.3], [0.0, 6.51, 22.53], [1.36, 9.69, 22.3], [5.64, 3.26, 22.18], [3.49, 6.84, 22.35], [9.61, 1.35, 1.14], [7.44, 4.28, 1.16], [5.31, 7.64, 1.14], [2.0, 0.78, 1.14], [0.26, 4.25, 1.18], [-2.08, 7.42, 1.18], [5.62, 1.18, 1.16], [3.86, 4.31, 1.16], [1.83, 7.86, 1.18], [9.04, 2.17, 20.0], [0.0, 0.0, 19.83], [0.77, 2.98, 19.95], [-3.44, 7.62, 19.95], [3.0, 0.85, 20.0], [3.9, 3.78, 19.94], [-1.33, 5.28, 19.96], [-0.4, 8.28, 19.96], [6.06, 1.49, 19.94], [6.96, 4.5, 19.94], [1.74, 5.97, 19.96], [2.68, 8.94, 19.95], [4.88, 6.74, 20.0], [5.52, 7.59, 3.38], [9.46, 1.19, 3.38], [7.48, 4.34, 3.42], [-1.89, 7.64, 3.46], [1.95, 0.98, 3.38], [-0.04, 4.3, 3.46], [1.93, 7.58, 3.45], [5.67, 1.12, 3.42], [3.78, 4.3, 3.42], [-3.75, 6.51, 6.52], [0.0, 0.0, 6.41], [-1.85, 3.26, 6.57], [0.0, 6.51, 6.57], [-1.88, 9.74, 6.57], [1.88, 3.26, 6.52], [3.74, 6.53, 6.57], [1.88, 9.76, 6.52], [5.64, 3.25, 6.47], [-1.79, 5.37, 9.79], [-3.89, 8.57, 9.76], [0.16, 2.1, 9.76], [1.89, 5.53, 9.79], [-0.09, 8.63, 9.79], [3.79, 2.16, 9.38], [5.61, 5.4, 9.38], [3.74, 8.85, 9.76], [7.52, 2.21, 9.38], [-2.13, 8.82, 13.03], [0.0, 6.51, 12.92], [0.92, 9.51, 13.02], [2.14, 4.22, 13.02], [3.07, 7.2, 13.03], [9.51, 0.46, 13.2], [4.33, 2.03, 13.08], [5.24, 5.01, 13.08], [6.13, 8.01, 13.2], [1.28, 1.3, 13.21], [7.36, 2.73, 13.08], [-3.05, 5.8, 13.02], [-0.93, 3.51, 13.03], [-1.72, 7.02, 15.52], [0.42, 4.77, 15.52], [1.3, 7.74, 15.52], [2.61, 2.54, 15.6], [3.48, 5.5, 15.56], [4.34, 8.48, 15.58], [4.78, 0.26, 15.56], [5.64, 3.26, 15.58], [6.54, 6.24, 15.6], [-3.87, 9.29, 15.58], [7.78, 0.99, 15.6], [8.67, 4.01, 15.56], [-0.46, 1.77, 15.58], [-1.3, 5.27, 18.06], [0.83, 3.02, 18.06], [1.73, 6.0, 18.06], [3.03, 0.8, 18.09], [3.92, 3.78, 18.07], [4.82, 6.75, 18.09], [-0.42, 8.26, 18.06], [6.05, 1.5, 18.07], [6.96, 4.49, 18.07], [-3.43, 7.54, 18.06], [2.62, 8.97, 18.06], [9.07, 2.22, 18.09], [0.0, 0.0, 17.98], [-3.85, 8.56, 2.62], [0.15, 2.15, 2.62], [-1.92, 5.46, 2.99], [0.06, 8.69, 2.99], [3.75, 2.15, 2.59], [1.87, 5.37, 2.99], [3.71, 8.82, 2.62], [7.54, 2.17, 2.6], [5.62, 5.44, 2.6], [0.0, -0.0, 4.16], [9.36, 3.27, 4.29], [7.44, 6.54, 4.23], [3.79, 0.03, 4.29], [1.9, 3.17, 4.23], [0.0, 6.51, 4.31], [7.58, 0.06, 4.23], [5.64, 3.25, 4.21], [3.77, 6.47, 4.29], [-1.88, 7.59, 5.76], [1.9, 1.06, 5.7], [0.01, 4.34, 5.76], [1.88, 7.6, 5.76], [5.63, 1.07, 5.74], [3.75, 4.35, 5.74], [5.62, 7.59, 5.7], [9.41, 1.11, 5.7], [7.54, 4.34, 5.74], [-3.75, 8.65, 7.3], [0.03, 2.19, 7.3], [-1.87, 5.43, 7.35], [0.0, 8.67, 7.35], [3.77, 2.16, 7.18], [1.88, 5.43, 7.35], [3.73, 8.7, 7.3], [7.52, 2.18, 7.18], [5.63, 5.42, 7.18], [0.0, 6.51, 8.84], [-1.92, 9.69, 8.83], [1.92, 3.31, 8.81], [3.71, 6.58, 8.83], [7.46, 0.01, 8.81], [5.64, 3.26, 8.73], [7.54, 6.45, 8.81], [0.0, 0.0, 10.69], [-1.79, 3.26, 8.83], [-1.96, 7.53, 10.21], [2.16, 1.04, 10.28], [0.1, 4.3, 10.21], [1.87, 7.7, 10.21], [5.67, 1.13, 10.14], [3.79, 4.29, 10.14], [5.47, 7.38, 10.28], [9.3, 1.35, 10.28], [7.46, 4.35, 10.14], [-3.44, 7.6, 12.42], [-1.36, 5.28, 12.27], [-0.38, 8.3, 12.27], [0.78, 2.98, 12.42], [1.75, 5.95, 12.27], [2.67, 8.95, 12.42], [2.99, 0.81, 12.51], [3.91, 3.78, 12.45], [4.85, 6.78, 12.51], [0.0, 0.0, 12.86], [6.06, 1.49, 12.45], [6.96, 4.5, 12.45], [9.08, 2.18, 12.51], [-3.02, 5.77, 14.93], [-0.89, 3.52, 14.93], [0.0, 6.51, 14.85], [1.3, 1.3, 15.05], [2.16, 4.26, 14.93], [3.04, 7.23, 14.93], [-2.14, 8.78, 14.93], [4.34, 2.02, 14.97], [5.22, 5.01, 14.97], [6.11, 7.99, 15.05], [0.88, 9.5, 14.93], [7.37, 2.74, 14.97], [9.51, 0.48, 15.05], [8.68, 3.99, 17.46], [-0.46, 1.76, 17.45], [0.42, 4.77, 17.43], [-3.87, 9.29, 17.45], [2.59, 2.54, 17.48], [3.48, 5.52, 17.46], [-1.72, 7.02, 17.43], [4.76, 0.26, 17.46], [5.64, 3.26, 17.46], [6.55, 6.26, 17.48], [1.3, 7.74, 17.43], [7.79, 0.97, 17.48], [4.35, 8.48, 17.45], [0.0, 0.0, 8.49]], "top_of_the_easiest_route_A": [[3.52, 9.18, 0.22], [7.62, 2.18, 0.18], [5.58, 5.51, 0.18], [-4.07, 8.22, 0.22], [0.56, 2.13, 0.22], [-1.73, 5.23, 0.85], [-0.24, 8.65, 0.85], [3.72, 2.08, 0.18], [1.98, 5.65, 0.85], [-0.99, 3.49, 20.52], [1.18, 1.27, 20.56], [2.13, 4.2, 20.49], [-2.11, 8.88, 20.52], [4.35, 2.07, 20.63], [5.26, 4.96, 20.63], [0.0, 6.51, 20.6], [0.94, 9.51, 20.49], [7.31, 2.73, 20.63], [-3.06, 5.83, 20.49], [3.12, 7.15, 20.52], [9.59, 0.39, 20.56], [6.15, 8.11, 20.56], [0.0, 0.0, 22.28], [-1.45, 3.33, 22.35], [-3.43, 6.1, 22.3], [-2.02, 9.36, 22.35], [2.08, 3.74, 22.3], [0.0, 6.51, 22.53], [1.36, 9.69, 22.3], [5.64, 3.26, 22.18], [3.49, 6.84, 22.35], [9.61, 1.35, 1.14], [7.44, 4.28, 1.16], [5.31, 7.64, 1.14], [2.0, 0.78, 1.14], [0.26, 4.25, 1.18], [-2.08, 7.42, 1.18], [5.62, 1.18, 1.16], [3.86, 4.31, 1.16], [1.83, 7.86, 1.18], [9.04, 2.17, 20.0], [0.0, 0.0, 19.83], [0.77, 2.98, 19.95], [-3.44, 7.62, 19.95], [3.0, 0.85, 20.0], [3.9, 3.78, 19.94], [-1.33, 5.28, 19.96], [-0.4, 8.28, 19.96], [6.06, 1.49, 19.94], [6.96, 4.5, 19.94], [1.74, 5.97, 19.96], [2.68, 8.94, 19.95], [4.88, 6.74, 20.0], [5.37, 7.55, 3.39], [9.33, 1.13, 3.39], [7.23, 4.25, 3.46], [-2.1, 7.53, 3.47], [1.81, 0.92, 3.39], [-0.24, 4.22, 3.41], [1.76, 7.53, 3.38], [5.53, 1.04, 3.41], [3.61, 4.26, 3.4], [-4.05, 6.38, 6.49], [-0.3, -0.11, 6.48], [-2.18, 3.15, 6.53], [-0.19, 6.4, 6.37], [-2.13, 9.6, 6.57], [1.64, 3.13, 6.51], [3.46, 6.43, 6.57], [1.6, 9.66, 6.53], [5.3, 3.1, 6.59], [-2.37, 5.38, 9.2], [-4.3, 8.51, 9.41], [-0.41, 2.06, 9.48], [1.49, 5.42, 9.79], [-0.45, 8.28, 9.92], [3.25, 1.77, 9.82], [5.12, 5.26, 9.42], [3.29, 8.74, 9.83], [7.0, 2.0, 9.62], [-2.03, 8.89, 13.0], [0.13, 6.59, 13.12], [1.05, 9.54, 12.99], [2.27, 4.34, 13.17], [3.18, 7.27, 13.04], [9.73, 0.48, 13.07], [4.48, 2.1, 13.07], [5.34, 5.07, 13.07], [6.25, 8.08, 13.07], [1.46, 1.35, 13.13], [7.5, 2.77, 13.07], [-2.94, 5.8, 13.12], [-0.81, 3.52, 13.15], [-1.65, 7.07, 15.56], [0.5, 4.8, 15.59], [1.4, 7.8, 15.56], [2.7, 2.56, 15.6], [3.57, 5.56, 15.6], [4.44, 8.52, 15.55], [4.87, 0.29, 15.54], [5.73, 3.3, 15.57], [6.6, 6.3, 15.59], [-3.79, 9.32, 15.56], [7.9, 1.01, 15.55], [8.74, 4.03, 15.61], [-0.36, 1.78, 15.57], [-1.27, 5.29, 18.08], [0.87, 3.02, 18.06], [1.78, 6.02, 18.07], [3.07, 0.81, 18.09], [3.96, 3.79, 18.07], [4.87, 6.78, 18.1], [-0.37, 8.28, 18.07], [6.11, 1.52, 18.06], [6.99, 4.51, 18.07], [-3.4, 7.57, 18.06], [2.67, 8.99, 18.06], [9.12, 2.23, 18.09], [0.05, 0.01, 17.98], [-3.98, 8.51, 2.61], [0.06, 2.09, 2.61], [-2.17, 5.35, 2.96], [-0.18, 8.61, 2.99], [3.64, 2.1, 2.59], [1.68, 5.3, 2.97], [3.61, 8.78, 2.62], [7.43, 2.13, 2.59], [5.5, 5.41, 2.59], [-0.15, -0.06, 4.2], [9.13, 3.2, 4.27], [7.23, 6.45, 4.21], [3.61, -0.06, 4.28], [1.74, 3.1, 4.22], [-0.18, 6.42, 4.18], [7.41, -0.02, 4.22], [5.4, 3.15, 4.29], [3.59, 6.42, 4.28], [-2.15, 7.49, 5.73], [1.64, 0.94, 5.72], [-0.24, 4.19, 5.71], [1.66, 7.53, 5.68], [5.38, 0.98, 5.74], [3.51, 4.24, 5.73], [5.34, 7.51, 5.71], [9.13, 1.0, 5.72], [7.19, 4.19, 5.76], [-4.07, 8.56, 7.2], [-0.29, 2.06, 7.22], [-2.11, 5.33, 7.02], [-0.27, 8.55, 7.28], [3.46, 1.96, 7.36], [1.62, 5.28, 7.29], [3.45, 8.6, 7.34], [7.21, 2.06, 7.32], [5.32, 5.28, 7.21], [-0.29, 6.38, 8.47], [-2.28, 9.48, 8.84], [1.61, 3.02, 8.72], [3.32, 6.48, 8.84], [7.08, -0.13, 8.82], [5.14, 3.04, 8.88], [6.97, 6.37, 8.75], [-0.48, -0.09, 8.76], [-2.32, 3.15, 8.82], [-2.6, 7.43, 10.22], [1.27, 0.78, 10.25], [0.34, 3.72, 10.54], [1.58, 7.55, 10.26], [5.21, 0.81, 10.22], [3.38, 4.07, 10.24], [5.12, 7.42, 10.17], [8.98, 1.19, 10.27], [7.08, 4.26, 10.11], [-3.3, 7.57, 12.48], [-1.2, 5.3, 12.7], [-0.3, 8.35, 12.32], [0.98, 3.09, 12.64], [1.84, 6.04, 12.44], [2.81, 9.0, 12.3], [3.17, 0.94, 12.32], [4.0, 3.85, 12.5], [4.94, 6.82, 12.46], [0.23, 0.09, 12.46], [6.21, 1.54, 12.4], [7.07, 4.53, 12.46], [9.22, 2.21, 12.48], [-2.95, 5.8, 15.01], [-0.81, 3.52, 15.02], [0.1, 6.57, 14.99], [1.41, 1.31, 15.0], [2.26, 4.32, 15.03], [3.14, 7.28, 14.94], [-2.06, 8.84, 14.91], [4.43, 2.06, 14.95], [5.31, 5.05, 14.97], [6.19, 8.06, 14.96], [0.98, 9.54, 14.9], [7.46, 2.77, 14.97], [9.65, 0.5, 14.95], [8.72, 4.01, 17.49], [-0.4, 1.77, 17.45], [0.47, 4.78, 17.47], [-3.83, 9.31, 17.44], [2.64, 2.55, 17.48], [3.54, 5.55, 17.48], [-1.67, 7.05, 17.45], [4.82, 0.28, 17.45], [5.69, 3.28, 17.45], [6.59, 6.29, 17.47], [1.36, 7.78, 17.45], [7.85, 0.99, 17.45], [4.4, 8.51, 17.43], [-0.74, 5.92, 10.57]]}, "notes_on_the_results": {"doubts": ["For the Si interstitial, at the interface: at its highest point in either direction the two sides have sheared by 0.5 Å, which one defect couldn't do to a wide interface, so that barrier may depend on the cell's width.", "For the Si interstitial, in the perfect crystal: its lowest form has an atom on another element's site, and might come apart.", "The migration barrier in the easiest direction may be too high, as a route that might be lower wasn't finished.", "The migration barrier along [-101] may be too high, as a route that might be lower wasn't finished.", "The migration barrier along [1-21] may be too high, as a route that might be lower wasn't finished."]}, "run_times": ["search for forms and paths on the learned potential PET-MAD, 2 runs (213 atoms): 2,861 to 8,049 s each on 16 vCPUs (AMD EPYC).", "r²SCAN relaxations of forms, paths and saddles in the DFT code, 86 runs (97 to 213 atoms): 91 to 5,076 s each on 8 vCPUs (AMD EPYC, AMD EPYC 9755, Intel Xeon, Intel Xeon 6975P-C).", "search for forms and paths on the learned potential PET-MAD, 39 runs (97 to 213 atoms): 2 to 6,004 s each on 8 vCPUs (AMD EPYC, Intel Xeon).", "r²SCAN single point, with a search for lower electronic states, in the DFT code, 15 runs (213 to 325 atoms): 41 to 88 s each on one H100.", "PBEsol stresses of the perfect crystal, for its lattice, in the DFT code (3 atoms): 6 s on 16 vCPUs (AMD EPYC).", "PBEsol single point, with a search for lower electronic states, in the DFT code, 2 runs (213 atoms): 21 to 22 s each on one H100.", "RPBE stresses of the perfect crystal, for its lattice, in the DFT code (3 atoms): 6 s on 16 vCPUs (AMD EPYC).", "RPBE single point, with a search for lower electronic states, in the DFT code, 2 runs (213 atoms): 21 to 22 s each on one H100.", "r²SCAN single point, with a search for lower electronic states, in the DFT code (212 atoms): 608 s on 16 vCPUs (AMD EPYC).", "PBEsol single point, with a search for lower electronic states, in the DFT code (212 atoms): 225 s on 16 vCPUs (AMD EPYC).", "RPBE single point, with a search for lower electronic states, in the DFT code (212 atoms): 487 s on 16 vCPUs (Intel Xeon).", "r²SCAN single point, with a search for lower electronic states, in the DFT code, 6 runs (96 to 97 atoms): 333 to 702 s each on 8 vCPUs (AMD EPYC).", "PBEsol single point, with a search for lower electronic states, in the DFT code, 3 runs (96 to 97 atoms): 149 to 208 s each on 8 vCPUs (AMD EPYC).", "RPBE single point, with a search for lower electronic states, in the DFT code, 3 runs (96 to 97 atoms): 137 to 259 s each on 8 vCPUs (AMD EPYC, Intel Xeon).", "r²SCAN relaxation (97 atoms): 82 s on 8 vCPUs (AMD EPYC).", "r²SCAN relaxation (325 atoms): 16 s on one H100."]}